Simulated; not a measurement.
{"series": "Cu clusters on bare ZrN(100)", "what_changes": "the number of atoms", "about": "These values are gathered from the members' own records, and the series may have further members that aren't given here. A pair of members is compared in the methods that have both. The methods disagree on it if two put it in opposite orders, each by more than any stated margin, and it's otherwise too close to tell if one is within that margin. Signs are counted likewise. A percentage is null where the mean size is within the margin. Agreement between methods doesn't show that they're right.", "quantities": [{"quantity": "binding of the last atom, against a lone adatom, in eV", "methods_and_checks": ["Slab DFT in our DFT code, on the lowest flat and heaped clusters that a search with learned potentials and DFT found. Each semilocal method relaxed those, and any hybrid's or VASP's values are single points. A positive binding is a gain. One that breaks or much stretches a bond of the slab counts as reacted, and is used only where no other was found, or where most clusters react. A cluster is heaped if an atom sits on top of others, or stands over 1.2 Å above one and clearly further from the slab, so an upright one counts. Any other is called flat, and can be tilted, puckered or even three-dimensional. Either may be a saddle. This method missed our own marks against measurements. In r²SCAN+rVV10, dimers' binding on metals had a median error of 47% (0.09 eV; always guessing the measured median gives 34%), too strong in 6 of 14, with the right sign in 10 of 11 changes over 0.1 eV. Lone atoms' binding, nearly all on metals, had a median error of 26% (0.53 eV; always guessing the measured median gives 15%), too strong in 21 of 26, with the right sign in 48 of 62 changes over 0.1 eV. Whether the flat cluster of six is the lower gave the observed wetting in 50 of 59 pairs, and wrongly said 'wets' in 9 and 'does not wet' in 0, while guessing that metals alone are wetted gets 50. No nitride, silica or passivated face was among these. The search can miss a form's lowest cluster, and the slab, its mesh or a sheet's cell can be too small. A search of twice the effort from another seed, on 25 random pairs whose surface mostly stays intact, ended over 0.1 eV lower for 8 of 129 structures and as much higher for 1 (by at most 1.2 eV, or 11% of that one's binding against free atoms). It found 6 forms that the first hadn't, and missed 3. With a denser mesh (and a metal one layer thicker) or a wider sheet, the binding per atom of 12 clusters of four against free atoms moved by at most 0.09 eV (2%). Heaped less flat moved by at most 0.11 eV (10% of its mean size), but for one case whose new search missed the lowest heap, by 2.0 eV."], "members": [{"member": "2 atoms", "r²SCAN+rVV10": 0.74, "RPBE": 0.2, "PBEsol": 0.93}, {"member": "3 atoms", "r²SCAN+rVV10": 0.71, "RPBE": 0.62, "PBEsol": 0.7}, {"member": "4 atoms", "note": "Its flat form's atoms differ in height by 1.0 Å, so that form isn't a level layer. Its own record lists doubts.", "r²SCAN+rVV10": 1.19, "RPBE": 0.86, "PBEsol": 1.08}, {"member": "5 atoms", "note": "Its flat form's atoms differ in height by 1.1 Å, so that form isn't a level layer. Its own record lists doubts.", "r²SCAN+rVV10": 1.26, "RPBE": 0.69, "PBEsol": 1.51}, {"member": "6 atoms", "note": "Its flat form's atoms differ in height by 1.0 Å, so that form isn't a level layer.", "r²SCAN+rVV10": 1.19, "RPBE": 0.91, "PBEsol": 1.25}], "agreement": {"margin": 0.05, "all methods": {"on_each_member's_sign": {"agree": 5, "disagree": 0}, "on_each_pair's_order": {"agree": 6, "disagree": 3, "too_close_to_tell": 1}}, "RPBE against r²SCAN+rVV10": {"on_each_member's_sign": {"agree": 5, "disagree": 0}, "on_each_pair's_order": {"agree": 6, "disagree": 2, "too_close_to_tell": 2}, "mean_difference": -0.362, "mean_absolute_difference_as_percent_of_the_mean_size": 35.6, "mean_absolute_difference_in_changes_between_members_as_percent_of_their_mean_size": 78.7}, "PBEsol against r²SCAN+rVV10": {"on_each_member's_sign": {"agree": 5, "disagree": 0}, "on_each_pair's_order": {"agree": 8, "disagree": 0, "too_close_to_tell": 2}, "mean_difference": 0.076, "mean_absolute_difference_as_percent_of_the_mean_size": 12.2, "mean_absolute_difference_in_changes_between_members_as_percent_of_their_mean_size": 59.4}}}, {"quantity": "energy per atom over the bulk metal, in eV", "methods_and_checks": ["Slab DFT in our DFT code, on the lowest flat and heaped clusters that a search with learned potentials and DFT found. Each semilocal method relaxed those, and any hybrid's or VASP's values are single points. A positive binding is a gain. One that breaks or much stretches a bond of the slab counts as reacted, and is used only where no other was found, or where most clusters react. A cluster is heaped if an atom sits on top of others, or stands over 1.2 Å above one and clearly further from the slab, so an upright one counts. Any other is called flat, and can be tilted, puckered or even three-dimensional. Either may be a saddle. This method missed our own marks against measurements. In r²SCAN+rVV10, dimers' binding on metals had a median error of 47% (0.09 eV; always guessing the measured median gives 34%), too strong in 6 of 14, with the right sign in 10 of 11 changes over 0.1 eV. Lone atoms' binding, nearly all on metals, had a median error of 26% (0.53 eV; always guessing the measured median gives 15%), too strong in 21 of 26, with the right sign in 48 of 62 changes over 0.1 eV. Whether the flat cluster of six is the lower gave the observed wetting in 50 of 59 pairs, and wrongly said 'wets' in 9 and 'does not wet' in 0, while guessing that metals alone are wetted gets 50. No nitride, silica or passivated face was among these. The search can miss a form's lowest cluster, and the slab, its mesh or a sheet's cell can be too small. A search of twice the effort from another seed, on 25 random pairs whose surface mostly stays intact, ended over 0.1 eV lower for 8 of 129 structures and as much higher for 1 (by at most 1.2 eV, or 11% of that one's binding against free atoms). It found 6 forms that the first hadn't, and missed 3. With a denser mesh (and a metal one layer thicker) or a wider sheet, the binding per atom of 12 clusters of four against free atoms moved by at most 0.09 eV (2%). Heaped less flat moved by at most 0.11 eV (10% of its mean size), but for one case whose new search missed the lowest heap, by 2.0 eV."], "members": [{"member": "2 atoms", "r²SCAN+rVV10": 1.29, "RPBE": 1.14, "PBEsol": 1.26}, {"member": "3 atoms", "r²SCAN+rVV10": 1.17, "RPBE": 0.96, "PBEsol": 1.18}, {"member": "4 atoms", "note": "Its flat form's atoms differ in height by 1.0 Å, so that form isn't a level layer. Its own record lists doubts.", "r²SCAN+rVV10": 1.0, "RPBE": 0.81, "PBEsol": 1.05}, {"member": "5 atoms", "note": "Its flat form's atoms differ in height by 1.1 Å, so that form isn't a level layer. Its own record lists doubts.", "r²SCAN+rVV10": 0.88, "RPBE": 0.76, "PBEsol": 0.88}, {"member": "6 atoms", "note": "Its flat form's atoms differ in height by 1.0 Å, so that form isn't a level layer.", "r²SCAN+rVV10": 0.81, "RPBE": 0.69, "PBEsol": 0.81}], "agreement": {"margin": 0.04, "all methods": {"on_each_member's_sign": {"agree": 5, "disagree": 0}, "on_each_pair's_order": {"agree": 10, "disagree": 0}}, "RPBE against r²SCAN+rVV10": {"on_each_member's_sign": {"agree": 5, "disagree": 0}, "on_each_pair's_order": {"agree": 10, "disagree": 0}, "mean_difference": -0.158, "mean_absolute_difference_as_percent_of_the_mean_size": 15.3, "mean_absolute_difference_in_changes_between_members_as_percent_of_their_mean_size": 20.0}, "PBEsol against r²SCAN+rVV10": {"on_each_member's_sign": {"agree": 5, "disagree": 0}, "on_each_pair's_order": {"agree": 10, "disagree": 0}, "mean_difference": 0.006, "mean_absolute_difference_as_percent_of_the_mean_size": 1.7, "mean_absolute_difference_in_changes_between_members_as_percent_of_their_mean_size": 13.6}}}, {"quantity": "heaped less flat, for the whole cluster (positive if flat is lower), in eV", "methods_and_checks": ["Slab DFT in our DFT code, on the lowest flat and heaped clusters that a search with learned potentials and DFT found. Each semilocal method relaxed those, and any hybrid's or VASP's values are single points. A positive binding is a gain. One that breaks or much stretches a bond of the slab counts as reacted, and is used only where no other was found, or where most clusters react. A cluster is heaped if an atom sits on top of others, or stands over 1.2 Å above one and clearly further from the slab, so an upright one counts. Any other is called flat, and can be tilted, puckered or even three-dimensional. Either may be a saddle. This method missed our own marks against measurements. In r²SCAN+rVV10, dimers' binding on metals had a median error of 47% (0.09 eV; always guessing the measured median gives 34%), too strong in 6 of 14, with the right sign in 10 of 11 changes over 0.1 eV. Lone atoms' binding, nearly all on metals, had a median error of 26% (0.53 eV; always guessing the measured median gives 15%), too strong in 21 of 26, with the right sign in 48 of 62 changes over 0.1 eV. Whether the flat cluster of six is the lower gave the observed wetting in 50 of 59 pairs, and wrongly said 'wets' in 9 and 'does not wet' in 0, while guessing that metals alone are wetted gets 50. No nitride, silica or passivated face was among these. The search can miss a form's lowest cluster, and the slab, its mesh or a sheet's cell can be too small. A search of twice the effort from another seed, on 25 random pairs whose surface mostly stays intact, ended over 0.1 eV lower for 8 of 129 structures and as much higher for 1 (by at most 1.2 eV, or 11% of that one's binding against free atoms). It found 6 forms that the first hadn't, and missed 3. With a denser mesh (and a metal one layer thicker) or a wider sheet, the binding per atom of 12 clusters of four against free atoms moved by at most 0.09 eV (2%). Heaped less flat moved by at most 0.11 eV (10% of its mean size), but for one case whose new search missed the lowest heap, by 2.0 eV."], "members": [{"member": "4 atoms", "note": "Its flat form's atoms differ in height by 1.0 Å, so that form isn't a level layer. Its own record lists doubts.", "r²SCAN+rVV10": 0.95, "RPBE": 0.51, "PBEsol": 0.89}, {"member": "5 atoms", "note": "Its flat form's atoms differ in height by 1.1 Å, so that form isn't a level layer. Its own record lists doubts.", "r²SCAN+rVV10": -0.21, "RPBE": 0.01, "PBEsol": -0.25}, {"member": "6 atoms", "note": "Its flat form's atoms differ in height by 1.0 Å, so that form isn't a level layer.", "r²SCAN+rVV10": -0.42, "RPBE": -0.33, "PBEsol": -0.4}], "agreement": {"margin": 0.05, "all methods": {"on_each_member's_sign": {"agree": 2, "disagree": 0, "too_close_to_tell": 1}, "on_each_pair's_order": {"agree": 3, "disagree": 0}}, "RPBE against r²SCAN+rVV10": {"on_each_member's_sign": {"agree": 2, "disagree": 0, "too_close_to_tell": 1}, "on_each_pair's_order": {"agree": 3, "disagree": 0}, "mean_difference": -0.0433, "mean_absolute_difference_as_percent_of_the_mean_size": 47.5, "mean_absolute_difference_in_changes_between_members_as_percent_of_their_mean_size": 48.2}, "PBEsol against r²SCAN+rVV10": {"on_each_member's_sign": {"agree": 3, "disagree": 0}, "on_each_pair's_order": {"agree": 3, "disagree": 0}, "mean_difference": -0.0267, "mean_absolute_difference_as_percent_of_the_mean_size": 7.6, "mean_absolute_difference_in_changes_between_members_as_percent_of_their_mean_size": 5.8}}}]}